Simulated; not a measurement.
{"subject": "Segregation of In to the Σ13 (31-40)[0001] symmetric tilt boundary of Ru (hcp)", "series": ["Guests at the Σ13 (31-40)[0001] symmetric tilt boundary of Ru (hcp), in which the guest changes", "In at the grain boundaries of Ru (hcp), in which the boundary changes", "In at the Σ13 (31-40)[0001] symmetric tilt boundary of hcp metals, in which the host changes"], "method": "Plane-wave PAW r²SCAN, at a cutoff of 450 eV, with no spin–orbit coupling, zero-point energy or entropy. The periodic cell has 144 sites and one guest for every 0.83 nm² of the boundary, 8.5 Å from its images. Its size is fixed, and its second boundary, whose atoms are held, is 12.0 Å away. The learned potential PET-MAD proposed forms at the boundary from 26 starts. r²SCAN relaxed 7 of those forms, mostly the likeliest to be lowest. The perfect crystal, in a cell of 96 sites, was searched likewise. The starts had the guest both on sites and in holes, and an atom that it replaces goes to the perfect crystal. A guest beside a vacancy wasn't tried, and a large one may lie lower there. Relaxations ran to 0.015 eV/Å, looser than the program's default, on 5 k-points with a Gaussian smearing of 0.25 eV. Each energy is a single point on 30 k-points, at a smearing of 0.15 eV, with a search for lower electronic states, extrapolated to no smearing. In those the program solves a few k-points and interpolates to the rest, which isn't its default, and the search's trials take a coarser mesh. The other cells' meshes are about as dense. The other methods are such single points on r²SCAN's lowest structures, scaled to their own volume of Ru: PBEsol (360 eV, lengths × 0.9954) and RPBE (360 eV, lengths × 1.0116). Neighbours are an element's atoms up to 1.25 times as far as its nearest. A segregation energy is a form's energy less that of the guest's lowest form in the perfect crystal, so a negative one means that the boundary binds it. Whether the guest would dissolve or precipitate isn't tested.", "known_errors": "In our tests on 14 cases in metals, twice the area moved the lowest segregation energy by 0.04 eV on average (6% of the mean size, and at most 0.20 eV), and the change in the work of separation by 0.05 eV on average (5% of the mean size, and at most 0.39 eV). Harder searches on other potentials found a form over 0.05 eV lower, in the bulk or at the boundary, in none of 40 random cases, and on the faces in 1 of 40.", "lab_check": "This sort missed its lab check, of segregation energies in metals. Differences between guests' enthalpies in one metal were off by 0.43 eV, or 139% of their measured size. The median of three of our higher-energy boundaries stood for a polycrystal. Ours is the lowest site's energy at 0 K, while a measurement is made hot, and averages over many sites.", "clean_boundary": {"method": "r²SCAN", "crystal": "hcp", "sigma": 13, "disorientation_deg": 27.8, "work_of_separation_J_m2": 5.06, "roomiest_hole_radius_A": 1.99, "roomiest_hole_radius_in_the_bulk_A": 1.89, "repeat_in_coincidence_cells": 1, "found_by": "A search of 13,219 trials on interatomic potentials, ranked by the learned PET-MAD, varied the grains' slide, the boundary's number of atoms and its repeat, at the crystal's composition. r²SCAN relaxed the lowest candidates, and this is the lowest of those that ended soundly, or the simplest that ties with it."}, "in_the_perfect_crystal": [{"form": "in place of Ru", "r²SCAN": {"site_without_the_guest": {"neighbours": "12 Ru at a mean 2.67 Å", "Voronoi_volume_A3": 13.5}, "guest_to_neighbours_A": {"Ru": [2.72, 2.72, 2.72, 2.72, 2.72, 2.72, 2.76, 2.76, 2.76, 2.76, 2.76, 2.77]}, "guest_Voronoi_volume_A3": 14.6, "largest_move_of_the_host_A": 0.08, "guest_Bader_charge_e": 0.59}}], "at_the_boundary": [{"form": "in place of Ru, 1.0 Å from the plane (the roomiest site)", "such_places_per_nm2": 4.81, "r²SCAN": {"site_without_the_guest": {"neighbours": "13 Ru at a mean 2.85 Å", "Voronoi_volume_A3": 15.9}, "guest_to_neighbours_A": {"Ru": [2.72, 2.74, 2.84, 2.84, 2.86, 2.86, 2.87, 2.87, 2.9, 3.06, 3.06, 3.09, 3.12, 3.32]}, "guest_Voronoi_volume_A3": 16.9, "largest_move_of_the_host_A": 0.1, "guest_Bader_charge_e": 0.62, "segregation_energy_eV": -1.4}}, {"form": "in place of Ru, 0.9 Å from the plane", "such_places_per_nm2": 4.81, "r²SCAN": {"site_without_the_guest": {"neighbours": "11 Ru at a mean 2.75 Å", "Voronoi_volume_A3": 14.9}, "guest_to_neighbours_A": {"Ru": [2.59, 2.7, 2.7, 2.81, 2.83, 2.83, 2.87, 2.87, 2.91, 2.99, 3.0, 3.01]}, "guest_Voronoi_volume_A3": 16.1, "largest_move_of_the_host_A": 0.15, "guest_Bader_charge_e": 0.54, "segregation_energy_eV": -1.02}}, {"form": "in place of Ru, 2.2 Å from the plane", "such_places_per_nm2": 4.81, "r²SCAN": {"site_without_the_guest": {"neighbours": "12 Ru at a mean 2.73 Å", "Voronoi_volume_A3": 14.2}, "guest_to_neighbours_A": {"Ru": [2.6, 2.69, 2.72, 2.72, 2.8, 2.81, 2.88, 2.88, 2.89, 2.99, 3.0, 3.02]}, "guest_Voronoi_volume_A3": 16.0, "largest_move_of_the_host_A": 0.36, "guest_Bader_charge_e": 0.56}}, {"form": "in place of Ru, 2.5 Å from the plane", "such_places_per_nm2": 4.81, "r²SCAN": {"site_without_the_guest": {"neighbours": "11 Ru at a mean 2.68 Å", "Voronoi_volume_A3": 14.3}, "guest_to_neighbours_A": {"Ru": [2.63, 2.7, 2.73, 2.74, 2.8, 2.8, 2.8, 2.81, 2.87, 2.89, 2.95]}, "guest_Voronoi_volume_A3": 15.9, "largest_move_of_the_host_A": 0.21, "guest_Bader_charge_e": 0.61}}, {"form": "in place of Ru, 0.7 Å from the plane", "such_places_per_nm2": 4.81, "r²SCAN": {"site_without_the_guest": {"neighbours": "11 Ru at a mean 2.66 Å", "Voronoi_volume_A3": 13.8}, "guest_to_neighbours_A": {"Ru": [2.67, 2.68, 2.71, 2.71, 2.73, 2.73, 2.77, 2.81, 2.81, 2.83, 2.85]}, "guest_Voronoi_volume_A3": 15.3, "largest_move_of_the_host_A": 0.15, "guest_Bader_charge_e": 0.52}}, {"form": "in place of Ru, 0.6 Å from the plane", "such_places_per_nm2": 4.81, "r²SCAN": {"site_without_the_guest": {"neighbours": "9 Ru at a mean 2.60 Å", "Voronoi_volume_A3": 13.9}, "guest_to_neighbours_A": {"Ru": [2.5, 2.59, 2.64, 2.66, 2.66, 2.68, 2.7, 2.7, 2.84]}, "guest_Voronoi_volume_A3": 15.1, "largest_move_of_the_host_A": 0.16, "guest_Bader_charge_e": 0.5}}, {"form": "in place of Ru, 1.8 Å from the plane (the tightest site)", "such_places_per_nm2": 4.81, "r²SCAN": {"site_without_the_guest": {"neighbours": "11 Ru at a mean 2.64 Å", "Voronoi_volume_A3": 13.3}, "guest_to_neighbours_A": {"Ru": [2.5, 2.61, 2.62, 2.67, 2.67, 2.75, 2.81, 2.81, 2.83, 2.84, 2.91]}, "guest_Voronoi_volume_A3": 14.7, "largest_move_of_the_host_A": 0.18, "guest_Bader_charge_e": 0.55}}], "lowest_form": {"segregation_energy_eV": {"r²SCAN": -1.4, "PBEsol": -1.41, "RPBE": -1.35}, "agreement": "The methods agree on the sign. In r²SCAN, PBEsol and RPBE the boundary binds the guest. They span 0.06 eV, or 4% of the largest."}, "cohesion": {"method": "The cell is parted at the weakest cut that was found for the clean boundary (others may be as weak) by 13 Å of vacuum, with a dipole correction, and relaxed. The change in the work of separation is the guest's energy on the faces less that in its lowest form at the boundary (Rice and Wang's measure), so a positive one strengthens it and a negative one embrittles it. This is ideal brittle parting, with no plasticity, and it matters only as far as the guest gathers there. r²SCAN relaxed 4 of the potential's forms on the faces.", "lab_check": "This sort passed its lab check, of the sign of a guest's effect on cohesion in metals. Most of those measurements are loose, and the size of the change is unchecked.", "doubts": ["Some of these results are doubtful; see the notes after them."], "with_the_guest_in_its_lowest_form_on_or_just_under_either_face": {"form": "added, 1.0 Å beyond the outermost plane of a face", "r²SCAN": {"guest_to_neighbours_A": {"Ru": [2.78, 2.78, 2.81, 2.81, 2.83, 3.02, 3.04]}, "largest_move_of_the_host_A": 0.1, "guest_Bader_charge_e": 0.32, "change_in_work_function_eV": 0.07, "segregation_energy_eV": -2.94}, "change_in_work_of_separation_eV_per_guest": {"r²SCAN": -1.54, "PBEsol": -1.69, "RPBE": -1.49}, "at_this_coverage": {"r²SCAN": {"J_m2": -0.3, "percent_of_the_clean_work": -5.9}}, "agreement": "The methods agree on the sign. In r²SCAN, PBEsol and RPBE it lowers the work of separation of the boundary. They span 0.20 eV, or 12% of the largest."}, "with_the_guest_left_where_that_cut_finds_it": {"form": "in place of Ru, 0.2 Å beneath the outermost plane of a face", "r²SCAN": {"site_without_the_guest": {"neighbours": "8 Ru at a mean 2.64 Å"}, "guest_off_that_site_A": 0.54, "guest_to_neighbours_A": {"Ru": [2.77, 2.8, 2.82, 2.82, 2.83, 2.83, 3.12, 3.15]}, "largest_move_of_the_host_A": 0.04, "guest_Bader_charge_e": 0.4, "change_in_work_function_eV": -0.08, "segregation_energy_eV": -2.6}, "change_in_work_of_separation_eV_per_guest": {"r²SCAN": -1.19, "PBEsol": -1.26, "RPBE": -1.13}, "at_this_coverage": {"r²SCAN": {"J_m2": -0.23, "percent_of_the_clean_work": -4.5}}, "agreement": "The methods agree on the sign. In r²SCAN, PBEsol and RPBE it lowers the work of this parting, which isn't the easiest. They span 0.13 eV, or 10% of the largest."}, "notes_on_the_results": {"doubts": ["In r²SCAN and RPBE, on the faces, the cell without the guest is magnetic, which may be an artefact."]}}, "structure": {"about": "The lowest form at the boundary, relaxed in r²SCAN, in Å, from the guest outwards. The boundary is normal to z.", "cell": [[8.525, 0.0, 0.0], [4.262, 9.75, 0.0], [0.0, 0.0, 23.99]], "atoms": "In 0.00 0.00 0.00; Ru 0.00 -2.72 0.12; Ru 0.00 2.30 1.50; Ru -2.19 -1.48 -1.05; Ru 2.19 -1.47 -1.05; Ru 2.18 1.11 -1.48; Ru -2.18 1.11 -1.48; Ru -2.18 0.73 1.72; Ru 2.18 0.73 1.72; Ru 0.00 2.64 -1.19; Ru 2.15 -1.69 1.36; Ru -2.16 -1.69 1.36; Ru 0.00 -1.85 -2.47; Ru 0.00 0.76 -3.03; Ru 0.00 0.41 3.30; Ru 0.00 -2.21 2.74; Ru -2.13 3.18 0.22; Ru 2.13 3.18 0.22; Ru 2.13 -0.71 -3.55; Ru -2.14 -0.71 -3.55; Ru 4.26 0.01 -0.22; Ru 2.13 -1.05 3.84; Ru -2.13 -1.05 3.84; Ru 2.15 -4.14 -0.09; Ru -2.15 -4.14 -0.09; Ru 2.14 3.44 2.61; Ru -2.14 3.44 2.61; Ru 0.00 -4.51 -1.71; Ru 2.13 -3.36 -2.81; Ru -2.13 -3.36 -2.81; Ru 2.13 3.80 -2.26; Ru -2.13 3.80 -2.26; Ru 2.13 1.89 -4.09; Ru -2.13 1.89 -4.09; Ru -4.26 -2.66 0.14; Ru 4.26 2.26 1.47; Ru 0.00 3.39 -3.75; Ru 0.00 3.06 4.04; Ru 2.13 1.55 4.38; Ru -2.13 1.55 4.38; Ru 4.26 2.65 -1.18; Ru 0.00 -1.11 -5.04; Ru 0.00 -4.87 1.80; Ru 2.13 -3.73 3.03; Ru -2.13 -3.73 3.03; Ru 4.26 0.76 -2.99; Ru -4.26 -1.86 -2.47; Ru 4.26 0.40 3.32; Ru 0.00 -1.47 5.33; Ru -4.26 -2.21 2.76; Ru 0.00 -3.74 -4.29; Ru 0.00 1.50 -5.59; Ru 0.00 1.14 5.88; Ru 0.00 -4.10 4.54; Ru 2.13 -2.62 -5.40; Ru -2.13 -2.62 -5.40; Ru -4.26 -4.51 -1.72; Ru 2.13 0.02 -6.14; Ru -2.13 0.02 -6.14; Ru 4.26 3.05 4.03; Ru 4.26 3.39 -3.76; Ru -4.26 -4.83 1.81; Ru -4.26 -1.12 -5.04; Ru 2.13 -2.97 5.66; Ru -2.13 -2.97 5.66; Ru 2.13 -0.34 6.42; Ru -2.13 -0.34 6.42; Ru 2.13 4.18 5.12; Ru -2.13 4.18 5.12; Ru 2.13 4.52 -4.84; Ru -2.13 4.52 -4.84; Ru -4.26 -1.47 5.33; Ru -4.26 -3.75 -4.31; Ru 4.26 1.50 -5.60; Ru 4.26 1.15 5.88; Ru -4.26 -4.10 4.55; Ru 2.13 2.63 -6.69; Ru -2.13 2.63 -6.69; Ru 0.00 -3.02 -6.90; Ru 0.00 4.13 -6.36; Ru 0.00 3.78 6.62; Ru 2.13 2.27 6.98; Ru -2.13 2.27 6.98; Ru 0.00 -0.38 -7.64; Ru 0.00 -3.36 7.17; Ru 0.00 -0.73 7.93; Ru 0.00 2.22 -8.17; Ru 2.13 -1.88 -7.98; Ru -2.13 -1.89 -7.98; Ru -4.26 -3.02 -6.90; Ru 0.00 1.86 8.47; Ru 4.26 4.13 -6.36; Ru 4.26 3.78 6.62; Ru -4.26 -0.38 -7.64; Ru 2.13 -2.24 8.26; Ru -2.13 -2.24 8.26; Ru 2.13 -4.49 -7.47; Ru -2.13 -4.49 -7.47; Ru -4.26 -3.36 7.17; Ru 2.13 0.77 -8.73; Ru -2.13 0.77 -8.73; Ru -4.26 -0.73 7.93; Ru 2.13 0.40 9.04; Ru -2.13 0.40 9.04; Ru 2.13 -4.85 7.71; Ru -2.13 -4.85 7.71; Ru 4.26 2.21 -8.18; Ru 0.00 -2.27 -9.39; Ru 4.26 1.86 8.47; Ru 2.13 3.38 -9.25; Ru -2.13 3.38 -9.25; Ru 0.00 -2.65 9.74; Ru 0.00 -4.86 -8.99; Ru 2.13 3.00 9.55; Ru -2.13 3.00 9.55; Ru 0.00 4.51 9.21; Ru 0.00 0.39 -10.34; Ru -4.26 -2.27 -9.39; Ru 0.00 0.02 10.57; Ru 2.13 -1.09 -10.54; Ru -2.13 -1.09 -10.54; Ru -4.26 -2.65 9.75; Ru 0.00 2.83 -10.64; Ru -4.26 -4.86 -8.99; Ru 2.13 -3.73 -10.23; Ru -2.13 -3.73 -10.23; Ru 4.26 4.51 9.21; Ru 2.13 -1.49 10.82; Ru -2.13 -1.49 10.82; Ru 4.26 0.39 -10.34; Ru 0.00 2.61 10.96; Ru 2.13 -4.10 10.31; Ru -2.13 -4.10 10.31; Ru 4.26 0.02 10.57; Ru 4.26 2.83 -10.64; Ru 0.00 -2.04 -11.77; Ru 2.13 1.14 11.80; Ru -2.13 1.14 11.80; Ru 4.26 2.61 10.96; Ru 2.13 3.78 -11.88; Ru -2.13 3.78 -11.88; Ru -4.26 -2.04 -11.77; Ru 0.00 -4.48 11.91; Ru -4.26 -4.48 11.91"}, "run_times": ["relaxations with the learned potential PET-MAD, which propose the guest's sites, 3 runs (96 to 144 atoms): 141 to 194 s each on 16 vCPUs (AMD EPYC, Intel Xeon).", "r²SCAN relaxation, 13 runs (96 to 144 atoms): 79 to 847 s each on 8 vCPUs (AMD EPYC, AMD EPYC 9755, Intel Xeon).", "r²SCAN single point, with a search for lower electronic states, in the DFT code, 2 runs (96 atoms): 659 to 3,491 s each on 8 vCPUs (AMD EPYC, Intel Xeon).", "PBEsol stresses of the perfect crystal, for its lattice, in the DFT code (2 atoms): 13 s on 16 vCPUs (AMD EPYC).", "PBEsol single point, with a search for lower electronic states, in the DFT code, 2 runs (96 atoms): 295 to 396 s each on 8 vCPUs (AMD EPYC, Intel Xeon).", "RPBE stresses of the perfect crystal, for its lattice, in the DFT code (2 atoms): 13 s on 16 vCPUs (AMD EPYC).", "RPBE single point, with a search for lower electronic states, in the DFT code, 2 runs (96 atoms): 255 to 1,150 s each on 8 vCPUs (AMD EPYC, Intel Xeon).", "r²SCAN single point, with a search for lower electronic states, in the DFT code, 8 runs (144 atoms): 797 to 2,147 s each on 16 vCPUs (AMD EPYC, Intel Xeon, Intel Xeon Platinum 8488C).", "PBEsol single point, with a search for lower electronic states, in the DFT code (144 atoms): 321 s on 16 vCPUs (AMD EPYC).", "PBEsol single point, with a search for lower electronic states, in the DFT code, 2 runs (144 atoms): 25 to 36 s each on one H200.", "RPBE single point, with a search for lower electronic states, in the DFT code (144 atoms): 464 s on 16 vCPUs (AMD EPYC).", "RPBE single point, with a search for lower electronic states, in the DFT code, 2 runs (144 atoms): 23 to 73 s each on one H200.", "r²SCAN relaxation (144 atoms): 37 s on one H200.", "r²SCAN relaxation, 5 runs (144 to 145 atoms): 33 to 77 s each on one H100.", "r²SCAN single point, with a search for lower electronic states, in the DFT code (144 atoms): 160 s on one H200.", "r²SCAN single point, with a search for lower electronic states, in the DFT code, 3 runs (144 to 145 atoms): 203 to 290 s each on one H100.", "PBEsol single point, with a search for lower electronic states, in the DFT code, 2 runs (144 to 145 atoms): 37 to 39 s each on one H100.", "RPBE single point, with a search for lower electronic states, in the DFT code, 2 runs (144 to 145 atoms): 64 to 71 s each on one H100."]}